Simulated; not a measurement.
{"formula": "Sc3NiAl2C", "space_group": "Fd-3m", "property": "Bader charges", "method": {"name": "r²SCAN, with Bader's analysis of the density", "program": "our DFT code", "known_error": "In our tests on over 100 crystals, our DFT code's and VASP's mean charges of an element differed by 0.01 e in the median, and by about 0.3 e at most, in perchlorates, where our DFT code's match a calculation with all the electrons."}, "notes": ["A Bader charge is not an oxidation state: in a salt it's usually smaller, and in an alloy it also counts how the atoms share the space.", "Our own script averages the atoms' charges, and gives any maximum of the density on a bond between two like atoms of a non-metal or metalloid to those atoms.", "Electrons between the atoms, as in an electride, count as an atom's unless the density has a maximum there."], "caution": "The crystal's structure or ground state is in some doubt; see the notes after the results.", "structure": {"origin_choice": 2, "cell": {"a": 12.086}, "sites": [["Sc", "48f", 0.4269, 0.125, 0.125], ["Ni", "16c", 0, 0, 0], ["Al", "32e", 0.2028, 0.2028, 0.2028], ["C", "16d", 0.5, 0.5, 0.5]], "relaxed_in": "r²SCAN", "starting_structure": "a guess, made by putting other elements into another crystal's structure, and relaxing or resizing it with learned potentials"}, "values": {"mean_charges_e": {"Sc": 1.56, "Ni": -2.53, "Al": 0.09, "C": -2.35}, "mean_basin_volumes_Å3": {"Sc": 11.2, "Ni": 24.5, "Al": 16.4, "C": 19.4}}, "ground_state": {"method": "r²SCAN", "program": "our DFT code", "energy_above_hull_meV_per_atom": 0, "magnetic_order": "ferromagnetic", "kind_of_order_is_decided_in_this_method": false}, "notes_on_the_results": {"notes": ["The remaining notes are on the crystal's structure and ground state.", "The magnetic order is undecided, since the lowest states are too close to rank with confidence. DFT often gives a metal weak moments that the real one lacks, so this one's may not be real."]}, "run_times": {"this_property": ["Our DFT code, r²SCAN single point with Bader charges (28 atoms, 6×6×6 k-mesh, spin-polarised): 50 s on 16 vCPUs (AMD EPYC)."]}}